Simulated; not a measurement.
{"formula": "LaAs3O9", "space_group": "C222_1", "property": "phonon spectrum", "method": {"name": "harmonic phonons by finite displacements in r²SCAN", "program": "Our DFT code for the forces and phonopy 4.13 for the interpolation, with our own scripts for the force constants and sums", "known_error": "In our tests of r²SCAN, 11 of 136 crystals with a measured structure had an imaginary mode, and in 7 crystals whose lowest mode was at 20i to 73i cm⁻¹, VASP's lay within 9 cm⁻¹ of it."}, "notes": ["The LO–TO splitting is from Born charges and ε∞ found by perturbation theory in our DFT code with r²SCAN.", "The optical frequencies at Γ are without the shift of the longitudinal modes.", "The zone's boundary is listed only where a wave doubles the cell.", "A negative frequency is an imaginary one.", "Wavevectors q are in the reciprocal axes of the conventional cell. After ≡ comes the shortest equivalent one.", "The remaining notes are on the crystal's structure and ground state.", "The gap in r²SCAN is typically 20 to 30% too narrow, by our tests."], "caution": "Some of these results are doubtful; see the notes after them.", "structure": {"cell": {"a": 9.034, "b": 11.713, "c": 7.653}, "sites": [["La", "4a", 0.1201, 0, 0], ["As", "4a", 0.7478, 0, 0], ["As", "8c", 0.0188, 0.3241, 0.4561], ["O", "4b", 0, 0.3879, 0.25], ["O", "8c", 0.0097, 0.1868, 0.0471], ["O", "8c", 0.1339, 0.3874, 0.9391], ["O", "8c", 0.1485, 0.025, 0.6742], ["O", "8c", 0.1716, 0.3733, 0.5411]], "relaxed_in": "r²SCAN", "starting_structure": "a guess, made by putting other elements into another crystal's structure, and relaxing or resizing it with learned potentials"}, "values": {"has_imaginary_modes": true, "most_imaginary_frequency_cm-1": -26, "most_imaginary_at": "q = (2/5, 0, 0)", "highest_frequency_cm-1": 1034, "optical_frequencies_at_gamma_cm-1": [11, 27, 41, 50, 66, 73, 82, 86, 104, 105, 109, 113, 134, 140, 144, 155, 165, 166, 171, 179, 179, 183, 191, 192, 202, 212, 219, 234, 235, 236, 253, 261, 262, 270, 274, 289, 294, 295, 298, 311, 315, 321, 328, 339, 342, 352, 372, 384, 386, 395, 402, 498, 499, 520, 546, 552, 579, 766, 795, 797, 825, 830, 866, 868, 885, 894, 897, 933, 944, 946, 946, 949, 953, 959, 974], "highest_longitudinal_frequency_at_gamma_cm-1": 1027, "frequencies_at_zone_boundary_cm-1": {"q = (0, 0, 1/2)": [12, 12, 31, 31, 50, 50, 62, 62, 85, 85, 97, 97, 106, 106, 133, 133, 148, 148, 158, 158, 166, 166, 178, 178, 188, 188, 201, 201, 215, 215, 231, 231, 252, 252, 260, 260, 276, 276, 294, 294, 298, 298, 320, 320, 327, 327, 346, 346, 361, 361, 384, 384, 402, 402, 500, 500, 532, 532, 572, 572, 785, 785, 813, 813, 849, 849, 893, 893, 917, 917, 938, 938, 946, 946, 956, 956, 965, 965], "q = (1/2, 1/2, 0)": [30, 42, 50, 57, 59, 62, 65, 66, 84, 87, 88, 98, 105, 112, 127, 133, 145, 151, 152, 157, 164, 164, 174, 180, 185, 191, 195, 198, 207, 235, 235, 236, 243, 250, 263, 268, 268, 275, 285, 289, 298, 307, 310, 322, 326, 333, 343, 346, 372, 375, 383, 393, 397, 405, 501, 502, 515, 546, 553, 580, 766, 797, 810, 822, 836, 866, 872, 884, 894, 898, 934, 936, 947, 948, 953, 967, 980, 1018], "q = (1, 0, 0) ≡ (0, 1, 0)": [31, 52, 54, 60, 62, 70, 80, 82, 83, 87, 91, 92, 118, 122, 130, 141, 145, 145, 150, 151, 156, 160, 174, 178, 179, 184, 188, 190, 202, 222, 239, 241, 243, 250, 264, 264, 268, 272, 284, 289, 300, 303, 307, 327, 340, 345, 352, 360, 366, 377, 380, 386, 397, 398, 503, 504, 510, 541, 554, 582, 766, 793, 813, 838, 845, 847, 866, 885, 896, 898, 935, 935, 943, 943, 955, 956, 995, 1034], "q = (1/2, 1/2, 1/2)": [50, 50, 54, 54, 66, 66, 73, 73, 85, 85, 97, 97, 118, 118, 128, 128, 144, 144, 155, 155, 166, 166, 174, 174, 186, 186, 202, 202, 213, 213, 235, 235, 252, 252, 263, 263, 274, 274, 285, 285, 306, 306, 322, 322, 336, 336, 344, 344, 370, 370, 384, 384, 399, 399, 503, 503, 529, 529, 569, 569, 779, 779, 820, 820, 844, 844, 891, 891, 896, 896, 937, 937, 948, 948, 957, 957, 995, 995], "q = (1, 0, 1/2)": [50, 50, 56, 56, 70, 70, 79, 79, 90, 90, 108, 108, 121, 121, 141, 141, 144, 144, 150, 150, 155, 155, 167, 167, 182, 182, 196, 196, 213, 213, 240, 240, 245, 245, 268, 268, 269, 269, 286, 286, 308, 308, 321, 321, 338, 338, 357, 357, 370, 370, 382, 382, 396, 396, 505, 505, 525, 525, 569, 569, 779, 779, 822, 822, 848, 848, 886, 886, 895, 895, 937, 937, 944, 944, 952, 952, 1012, 1012]}, "dispersion_cm-1": {"(ζ, 0, 0)": {"ζ = 0": [0, 0, 0, 11, 27, 41, 50, 66, 73, 82, 86, 104, 105, 111, 113, 140, 141, 144, 155, 165, 166, 179, 179, 180, 183, 191, 201, 202, 219, 230, 234, 235, 241, 253, 261, 269, 270, 274, 289, 295, 295, 298, 311, 321, 323, 328, 342, 351, 372, 374, 384, 386, 395, 421, 498, 499, 520, 546, 552, 579, 766, 797, 807, 825, 830, 866, 885, 885, 897, 899, 933, 944, 946, 948, 953, 959, 974, 1003], "ζ = 1/3*": [-24, 23, 36, 50, 50, 54, 62, 67, 79, 87, 92, 101, 104, 112, 115, 130, 142, 144, 155, 165, 167, 169, 180, 181, 182, 194, 195, 197, 217, 230, 231, 238, 240, 252, 265, 266, 272, 273, 284, 287, 299, 310, 313, 322, 323, 327, 342, 347, 369, 379, 381, 390, 396, 416, 500, 501, 517, 545, 553, 579, 766, 800, 806, 823, 833, 866, 880, 885, 895, 898, 934, 937, 947, 951, 956, 965, 970, 1010], "ζ = 1/2*": [-15, 34, 43, 51, 58, 66, 70, 77, 83, 92, 94, 102, 102, 115, 118, 130, 140, 145, 152, 160, 166, 170, 176, 179, 180, 189, 192, 201, 210, 226, 233, 239, 244, 252, 261, 269, 273, 274, 282, 287, 300, 307, 319, 323, 325, 331, 343, 346, 368, 378, 383, 393, 394, 411, 501, 503, 514, 544, 553, 580, 766, 803, 803, 825, 835, 866, 874, 884, 895, 898, 935, 936, 946, 949, 954, 962, 979, 1018], "ζ = 1": [31, 52, 54, 60, 62, 70, 80, 82, 83, 87, 91, 92, 118, 122, 130, 141, 145, 145, 150, 151, 156, 160, 174, 178, 179, 184, 188, 190, 202, 222, 239, 241, 243, 250, 264, 264, 268, 272, 284, 289, 300, 303, 307, 327, 340, 345, 352, 360, 366, 377, 380, 386, 397, 398, 503, 504, 510, 541, 554, 582, 766, 793, 813, 838, 845, 847, 866, 885, 896, 898, 935, 935, 943, 943, 955, 956, 995, 1034]}, "(0, ζ, 0)": {"ζ = 0": [0, 0, 0, 12, 27, 41, 50, 66, 73, 82, 86, 104, 108, 109, 113, 134, 140, 144, 155, 166, 171, 171, 179, 183, 191, 192, 195, 211, 212, 219, 234, 235, 236, 253, 261, 262, 270, 274, 289, 295, 295, 311, 315, 321, 328, 333, 339, 352, 355, 372, 386, 388, 395, 402, 498, 499, 520, 546, 552, 585, 766, 795, 825, 829, 830, 866, 868, 885, 894, 897, 933, 944, 946, 947, 949, 953, 974, 1027], "ζ = 1/12*": [-4, 7, 12, 15, 30, 42, 50, 67, 74, 82, 86, 103, 107, 109, 114, 134, 139, 144, 155, 165, 170, 172, 179, 183, 188, 194, 195, 211, 211, 220, 233, 235, 237, 253, 261, 262, 270, 274, 289, 294, 295, 311, 315, 321, 328, 333, 340, 352, 355, 372, 386, 388, 395, 402, 498, 499, 520, 546, 552, 585, 766, 795, 824, 830, 830, 866, 867, 885, 894, 897, 933, 944, 945, 947, 948, 956, 974, 1027], "ζ = 1/2*": [19, 36, 43, 48, 58, 68, 69, 76, 78, 87, 92, 95, 101, 104, 129, 136, 138, 143, 153, 154, 159, 170, 175, 177, 183, 191, 202, 206, 208, 224, 231, 234, 244, 252, 262, 263, 272, 272, 285, 287, 295, 309, 310, 328, 332, 340, 349, 356, 358, 375, 384, 391, 392, 400, 500, 501, 516, 544, 553, 584, 766, 794, 817, 834, 840, 857, 866, 885, 894, 897, 934, 937, 944, 946, 948, 968, 979, 1030], "ζ = 1": [31, 52, 54, 60, 62, 70, 80, 82, 83, 87, 91, 92, 118, 122, 130, 141, 145, 145, 150, 151, 156, 160, 174, 178, 179, 184, 188, 190, 202, 222, 239, 241, 243, 250, 264, 264, 268, 272, 284, 289, 300, 303, 307, 327, 340, 345, 352, 360, 366, 377, 380, 386, 397, 398, 503, 504, 510, 541, 554, 582, 766, 793, 813, 838, 845, 847, 866, 885, 896, 898, 935, 935, 943, 943, 955, 956, 995, 1034]}, "(0, 0, ζ)": {"ζ = 0": [0, 0, 0, 11, 28, 42, 50, 66, 74, 86, 86, 105, 109, 109, 113, 134, 140, 144, 157, 165, 171, 179, 179, 183, 189, 192, 195, 202, 212, 219, 235, 236, 237, 253, 261, 262, 270, 282, 295, 295, 298, 298, 311, 315, 328, 339, 339, 342, 352, 372, 384, 386, 400, 402, 498, 499, 520, 552, 562, 579, 783, 795, 797, 825, 837, 868, 885, 894, 897, 929, 933, 944, 946, 946, 949, 955, 959, 974], "ζ = 5/24*": [-16, 14, 27, 30, 38, 44, 56, 62, 73, 88, 95, 103, 105, 107, 119, 132, 141, 145, 158, 163, 169, 178, 178, 181, 188, 191, 196, 203, 212, 218, 232, 235, 241, 255, 259, 262, 271, 281, 294, 296, 297, 298, 313, 319, 329, 331, 340, 349, 351, 369, 383, 386, 400, 402, 499, 499, 522, 546, 565, 577, 783, 790, 804, 821, 840, 860, 890, 896, 900, 928, 934, 943, 945, 947, 952, 955, 959, 972], "ζ = 1/4*": [-16, 17, 26, 33, 39, 50, 58, 61, 73, 89, 96, 101, 105, 106, 121, 132, 142, 145, 158, 162, 168, 177, 177, 181, 188, 191, 196, 203, 213, 218, 231, 234, 243, 255, 258, 262, 272, 281, 294, 295, 297, 298, 313, 320, 329, 330, 341, 350, 352, 368, 383, 386, 401, 402, 499, 500, 523, 545, 566, 577, 783, 789, 805, 820, 842, 858, 891, 896, 902, 927, 935, 942, 945, 947, 953, 955, 959, 972], "ζ = 1/2": [12, 12, 31, 31, 50, 50, 62, 62, 85, 85, 97, 97, 106, 106, 133, 133, 148, 148, 158, 158, 166, 166, 178, 178, 188, 188, 201, 201, 215, 215, 231, 231, 252, 252, 260, 260, 276, 276, 294, 294, 298, 298, 320, 320, 327, 327, 346, 346, 361, 361, 384, 384, 402, 402, 500, 500, 532, 532, 572, 572, 785, 785, 813, 813, 849, 849, 893, 893, 917, 917, 938, 938, 946, 946, 956, 956, 965, 965]}}, "density_of_states": {"bin_width_cm-1": 100, "percent_of_modes": [15, 20, 17, 16, 1, 7, 0, 3, 10, 10, 1], "percent_imaginary": 0.2}, "mean_frequency_cm-1": null, "zero_point_energy_meV_per_atom": null, "vibrational_entropy_J_per_K_mol_atoms": null, "isochoric_heat_capacity_J_per_K_mol_atoms": null}, "ground_state": {"method": "r²SCAN", "program": "our DFT code", "energy_above_hull_meV_per_atom": 31, "magnetic_order": "none"}, "notes_on_the_results": {"notes": ["The force constants are from frozen waves at 6 distinct wavevectors, on a superlattice that is at least 14 Å across. One more wave was calculated, where the interpolation was imaginary.", "There are imaginary modes at 1 of the 7 wavevectors that were calculated. The lowest calculated mode is 26i cm⁻¹ at q = (2/5, 0, 0). It has 67% of its kinetic energy on O and 27% on As. O moves furthest. So the crystal would distort at 0 K, unless zero-point motion prevents it. Heat can make such a structure stable, which harmonic phonons can't show.", "The sums over the modes don't count as values, since they need every mode to be real. With every imaginary mode, which is 0.2% of all, taken as a real one of the same size, the sums over the zone give a mean frequency of 393 cm⁻¹, a zero-point energy of 73.0 meV per atom, and at 298 K an entropy of 22.1 and a heat capacity of 18.2 J/(K·mol of atoms). The lowest gap in the spectrum runs from 421 to 498 cm⁻¹.", "The dispersion's lines are in the reciprocal axes of the conventional cell, and run from Γ up to the wave that doubles the primitive cell. A point with * is interpolated, which is least sure for the lowest branches, and can make a real mode imaginary. At ζ = 0 the longitudinal modes have their shift for that direction. Here the interpolation may well make the lowest modes too soft.", "The remaining notes are on the crystal's structure and ground state.", "Learned potentials relaxed some other structures of this formula and put them higher, and DFT didn't calculate them, so one may still be lower."]}, "run_times": {"this_property": ["Our DFT code, r²SCAN single point, 2 runs (26 atoms): 33 s (32 k-points) and 38 s (45 k-points) on 4 vCPUs (AMD EPYC).", "Our DFT code, r²SCAN single point, 202 runs: from 8 s (26 atoms, 32 k-points) to 75 s (130 atoms, 9 k-points) on 16 vCPUs (AMD EPYC), summing to 77 min.", "Our DFT code, r²SCAN DFPT permittivity and Born charges with their ground state (26 atoms, 3×3×3 k-mesh, further k-points of its own for the field's response): 25 s on 16 vCPUs (AMD EPYC).", "phonopy, phonon spectrum and thermal properties from given force constants (26 atoms): 6 s on 4 vCPUs (AMD EPYC).", "phonopy, phonon density of states from given force constants (26 atoms): 3 s on 4 vCPUs (AMD EPYC).", "phonopy, phonon dispersion from given force constants (26 atoms): 2 s on 4 vCPUs (AMD EPYC).", "Together these used 21 vCPU-hours."]}}